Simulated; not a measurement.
{"material": "P4/nmm ZrSiSe(001) on Pm-3m KMgH₃(100)", "family": "metals on semiconductors and insulators", "design": {"substrate": "KMgH3", "film": "ZrSiSe", "fit": 1}, "method": "One abrupt interface between two stoichiometric slabs in vacuum, at 0 K, with the film strained to the substrate. Indices are on the axes of each space group's standard setting. Each crystal was relaxed beforehand in r²SCAN+rVV10 in VASP. The learned potential PET-MAD ranked its faces and endings, and with D3 chose the arrangement, and but for magnetic metals and some other magnets set the film's thinning and inner displacements and each slab's far face, which DFT holds as they are. r²SCAN+rVV10 in our DFT code (PAW, 480 eV, dipole correction) relaxed up to 6 Å on each side of the interface, and the same atoms of each slab alone, for up to three pairs of endings. The values are those of the pair with the highest work of separation less the cost of its two cuts, which is the potential's less what the bare slabs gain in DFT. Band edges are those of the unstrained bulk crystals in HSE06, plus any spin–orbit shift from r²SCAN in VASP, lined up by the atoms' potentials in each slab's middle, and followed to the interface along any field there.", "check_against_measurements": {"summary": "The barriers were compared with published measurements on 249 pairs, whatever face was measured and with a pair's two barriers related by its measured gap, and were 0.45 eV off for electrons and 0.53 for holes (root mean square), with the largest misses on wide gaps. Their differences between two substrates under one metal beat predicting none, though for electrons only narrowly without the gaps of over 5 eV, but those between two metals on one substrate didn't: they were 0.44 eV off against 0.38, though 70% of those measured at 0.2 eV or more had the right sign. The works were compared with those of 62 pairs, mostly from liquid drops on ceramics or glass and then raised by 28% (the median by which the solid metals' calculated surface energies exceed their liquids' measured surface tensions), and were 0.76 J/m² too high on average, most of all on nitrides, SiC and diamond, and their differences were worse than predicting none (1.04 against 0.54 J/m²). The dipole is unchecked. Where two metals' barriers were calculated to differ by 0.65 eV or more, the measured difference was typically a third of that, so a ranking of metals is the calculation's, and may not hold in real contacts. The 25 electron barriers that were calculated at 0.6 eV or less, with 1.5 eV or more for holes, were 0.5 eV too low on average. About a fifth of the library was added after this comparison: most of its magnets, ordered alloys and semimetals, every crystal of over 24 atoms, and those with Pr, Nd or a noble gas. Eleven electron barriers with those metals, seven of them Cr's, were then 0.77 eV off, or 0.43 without Cr on BN, which was 2.2 eV too low. Three more were stopped unfinished.", "properties": {"electron barrier": {"bar": "missed, with an error in a change of substrate of 0.63 eV, against a bar of 0.40 and 1.31 for predicting no change", "least_change_taken_as_resolved": "0.65 eV"}, "hole barrier": {"bar": "missed, with an error in a change of substrate of 0.80 eV, against a bar of 0.40 and 1.71 for predicting no change", "least_change_taken_as_resolved": "0.8 eV"}}, "failed": {"a barrier's change between two metals on one substrate": "an error of 0.44 eV, against a bar of 0.40 and 0.38 for predicting no change", "work of separation": "an error in a change of 1.04 J/m², against a bar of 0.45 and 0.54 for predicting no change"}}, "warnings": ["Nothing tests how far the two crystals would react in time, or whether this interface could be grown. Other faces, endings or oxygen contents can give very different values."], "caution": "Some of these results are doubtful; see the notes after them.", "substrate": {"formula": "KMgH3", "space_group": "Pm-3m", "lattice_lengths_A": [3.974, 3.974, 3.974], "face": "(100)", "cells_in_the_ending": 2, "outer_planes_before_relaxing": "KH, Mg₂H₄ at 2.0 Å", "on_the_relaxed_bare_face": "each element's outermost atom lies at a depth of 0.0 Å for H, 0.1 Å for K and 1.9 Å for Mg", "hse06_gap_eV": 3.62, "r2scan_rvv10_gap_without_spin_orbit_coupling_eV": 3.22, "spin_orbit_coupling_included": false, "bare_ionisation_energy_eV": 4.28, "bare_electron_affinity_eV": 0.66}, "film": {"formula": "ZrSiSe", "space_group": "P4/nmm", "lattice_lengths_A": [3.61, 3.61, 8.538], "face": "(001)", "cells_in_the_ending": 1, "outer_planes_before_relaxing": "Se, Zr at 1.0 Å", "on_the_relaxed_bare_face": "each element's outermost atom lies at a depth of 0.0 Å for Se, 1.2 Å for Zr and 3.3 Å for Si", "note": "The lattice lengths are the unstrained crystal's, and the bare levels the strained film's.", "bare_work_function_eV": 4.88}, "fit": "5 cells of ZrSiSe(001) on 4 of KMgH₃(100), with [2-10] along [001], in 63.2 Å² and 160 atoms; the film is strained by −1.5% and −1.5% in the plane and +2.2% along its normal", "values": {"electron_barrier_eV": 3.02, "hole_barrier_eV": 0.6, "work_of_separation_J_per_m2": 0.22, "shortest_distance_across_A": 3.28, "interface_dipole_eV": 1.2}, "standard_errors": {}, "definitions": {"electron_barrier_eV": "The substrate's conduction edge less the Fermi level.", "hole_barrier_eV": "The Fermi level less the substrate's valence edge.", "work_of_separation_J_per_m2": "The energy to part the interface into two relaxed slabs, with the film still strained.", "shortest_distance_across_A": "The shortest distance between an atom of the substrate and one of the film.", "interface_dipole_eV": "How far joining raises the film's levels against the substrate's, from where a common vacuum level puts them."}, "search": ["the learned potential PET-MAD, with D3's dispersion, relaxed 32 placings, and has a work of separation of 0.31 J/m² for this one", "KMgH₃(100) is made neutral by a partly filled outer plane, and ends, before relaxing and in 2 cells of its face, in KH, Mg₂H₄ at 2.0 Å", "ZrSiSe ends, before relaxing and in one cell of its face, in Se, Zr at 1.0 Å"], "other_endings": [], "bonding": "shortest distance across 3.28 Å (Se–H, the film's atom first); contacts within 1.17 times their covalent radii and 0.7 Å of both atoms' shortest: Se–K 6.3 per nm² at 3.45–3.50 Å", "structure": {"cell_A": [[0.0, 7.947, 0.0], [-7.947, 0.0, 0.0], [0.0, 0.0, 51.84]], "symbols": "K H Mg H H Mg H H K H K H Mg H H Mg H H K H K H Mg H H Mg H H K H K H Mg H H Mg H H K H K H Mg H H Mg H H K H K H Mg H H Mg H H K H K H Mg H H Mg H H K H K H Mg H H Mg H H K H K H Mg H H Mg H H K H K H Mg H H Mg H H K H Se Zr Si Si Zr Se Se Zr Si Si Zr Se Se Zr Si Si Zr Se Se Zr Si Si Zr Se Se Zr Si Si Zr Se Se Zr Si Si Zr Se Se Zr Si Si Zr Se Se Zr Si Si Zr Se Se Zr Si Si Zr Se Se Zr Si Si Zr Se", "substrate_atoms": 100, "positions_from_the_learned_potential_A": [[-0.0, 7.94, 6.83], [-2.0, 5.96, 6.77], [-1.99, 5.96, 8.64], [-7.89, 6.01, 8.8], [-5.91, 4.03, 8.8], [-1.99, 1.98, 9.01], [-0.07, 1.94, 8.79], [-2.04, 3.91, 8.8], [-7.95, 7.95, 10.78], [-1.99, 5.96, 10.75], [-0.0, 3.97, 10.74], [-1.99, 1.99, 10.86], [-1.99, 5.96, 12.78], [0.0, 5.96, 12.78], [-5.96, 3.97, 12.78], [-1.99, 1.99, 12.78], [0.0, 1.99, 12.78], [-1.99, 3.97, 12.78], [0.0, 0.0, 14.76], [-1.99, 5.96, 14.76], [0.0, 3.97, 14.76], [-1.99, 1.99, 14.76], [-1.99, 5.96, 16.75], [0.0, 5.96, 16.75], [-5.96, 3.97, 16.75], [-1.99, 1.99, 16.75], [0.0, 1.99, 16.75], [-1.99, 3.97, 16.75], [0.0, 0.0, 18.74], [-1.99, 5.96, 18.74], [0.0, 3.97, 18.74], [-1.99, 1.99, 18.74], [-1.99, 5.96, 20.72], [0.0, 5.96, 20.72], [-5.96, 3.97, 20.72], [-1.99, 1.99, 20.72], [0.0, 1.99, 20.72], [-1.99, 3.97, 20.72], [-7.94, 0.0, 22.79], [-1.99, 5.97, 22.62], [-7.94, 3.97, 22.74], [-1.99, 1.99, 22.72], [-1.98, 5.97, 24.51], [-0.06, 5.92, 24.67], [-6.0, 3.91, 24.66], [-1.98, 2.0, 24.86], [-7.89, 2.03, 24.67], [-1.94, 4.04, 24.66], [-0.0, 3.98, 26.75], [-1.98, 2.03, 26.69], [-3.98, 3.97, 6.83], [-5.97, 1.98, 6.77], [-5.96, 1.98, 8.64], [-3.91, 2.03, 8.8], [-1.94, 0.06, 8.8], [-5.96, 5.96, 9.01], [-4.04, 5.91, 8.79], [-6.01, 7.88, 8.8], [-3.97, 3.97, 10.78], [-5.96, 1.98, 10.75], [-3.98, 7.94, 10.74], [-5.96, 5.96, 10.86], [-5.96, 1.99, 12.78], [-3.97, 1.99, 12.78], [-1.99, 0.0, 12.78], [-5.96, 5.96, 12.78], [-3.97, 5.96, 12.78], [-5.96, 0.0, 12.78], [-3.97, 3.97, 14.76], [-5.96, 1.99, 14.76], [-3.97, 0.0, 14.76], [-5.96, 5.96, 14.76], [-5.96, 1.99, 16.75], [-3.97, 1.99, 16.75], [-1.99, 0.0, 16.75], [-5.96, 5.96, 16.75], [-3.97, 5.96, 16.75], [-5.96, 0.0, 16.75], [-3.97, 3.97, 18.74], [-5.96, 1.99, 18.74], [-3.97, 0.0, 18.74], [-5.96, 5.96, 18.74], [-5.96, 1.99, 20.72], [-3.97, 1.99, 20.72], [-1.99, 0.0, 20.72], [-5.96, 5.96, 20.72], [-3.97, 5.96, 20.72], [-5.96, 0.0, 20.72], [-3.97, 3.97, 22.79], [-5.96, 1.99, 22.62], [-3.98, 0.0, 22.74], [-5.96, 5.96, 22.72], [-5.96, 1.99, 24.51], [-4.04, 1.95, 24.68], [-2.03, 7.89, 24.69], [-5.96, 5.95, 24.86], [-3.91, 6.01, 24.67], [-5.91, 0.06, 24.68], [-3.99, 0.01, 26.78], [-5.97, 5.92, 26.68], [-4.83, 1.58, 45.07], [-4.04, 3.97, 43.91], [-5.63, 3.17, 41.76], [-3.24, 2.38, 41.76], [-4.83, 1.58, 39.6], [-4.04, 3.96, 38.53], [-4.84, 1.58, 36.28], [-4.04, 3.97, 35.21], [-5.63, 3.18, 33.05], [-3.25, 2.38, 33.05], [-4.83, 1.6, 30.91], [-4.04, 3.97, 29.71], [-1.65, 3.17, 45.07], [-0.86, 5.56, 43.91], [-2.45, 4.76, 41.76], [-0.07, 3.97, 41.76], [-1.66, 3.17, 39.6], [-0.86, 5.55, 38.53], [-1.66, 3.17, 36.28], [-0.86, 5.56, 35.21], [-2.45, 4.76, 33.05], [-0.07, 3.97, 33.04], [-1.67, 3.18, 30.9], [-0.86, 5.56, 29.73], [-3.24, 6.35, 45.07], [-2.45, 0.79, 43.91], [-4.04, 7.94, 41.76], [-1.65, 7.14, 41.76], [-3.24, 6.35, 39.6], [-2.45, 0.79, 38.53], [-3.25, 6.35, 36.28], [-2.45, 0.79, 35.21], [-4.04, 7.94, 33.05], [-1.66, 7.15, 33.04], [-3.25, 6.35, 30.91], [-2.45, 0.78, 29.76], [-0.06, 7.94, 45.07], [-7.21, 2.38, 43.91], [-0.86, 1.58, 41.76], [-6.42, 0.79, 41.76], [-0.07, 7.94, 39.6], [-7.22, 2.37, 38.53], [-0.07, 7.94, 36.28], [-7.22, 2.38, 35.21], [-0.86, 1.59, 33.04], [-6.42, 0.79, 33.05], [-0.07, 7.95, 30.9], [-7.22, 2.38, 29.73], [-6.42, 4.76, 45.07], [-5.62, 7.15, 43.91], [-7.22, 6.35, 41.76], [-4.83, 5.55, 41.76], [-6.42, 4.76, 39.6], [-5.63, 7.14, 38.53], [-6.42, 4.76, 36.28], [-5.63, 7.15, 35.21], [-7.22, 6.36, 33.04], [-4.84, 5.56, 33.05], [-6.41, 4.76, 30.9], [-5.63, 7.16, 29.76]], "relaxed_positions_A": [[-0.0, 7.94, 6.83], [-2.0, 5.96, 6.77], [-1.99, 5.96, 8.64], [-7.89, 6.01, 8.8], [-5.91, 4.03, 8.8], [-1.99, 1.98, 9.01], [-0.07, 1.94, 8.79], [-2.04, 3.91, 8.8], [-7.95, 7.95, 10.78], [-1.99, 5.96, 10.75], [-0.0, 3.97, 10.74], [-1.99, 1.99, 10.86], [-1.99, 5.96, 12.78], [0.0, 5.96, 12.78], [-5.96, 3.97, 12.78], [-1.99, 1.99, 12.78], [0.0, 1.99, 12.78], [-1.99, 3.97, 12.78], [0.0, 0.0, 14.76], [-1.99, 5.96, 14.76], [0.0, 3.97, 14.76], [-1.99, 1.99, 14.76], [-1.99, 5.96, 16.75], [0.0, 5.96, 16.75], [-5.96, 3.97, 16.75], [-1.99, 1.99, 16.75], [0.0, 1.99, 16.75], [-1.99, 3.97, 16.75], [0.0, 0.0, 18.74], [-1.99, 5.96, 18.74], [0.0, 3.97, 18.74], [-1.99, 1.99, 18.74], [-1.99, 5.96, 20.72], [0.0, 5.96, 20.72], [-5.96, 3.97, 20.72], [-1.99, 1.99, 20.72], [0.0, 1.99, 20.72], [-1.99, 3.97, 20.72], [-7.95, 0.0, 22.77], [-1.99, 5.97, 22.65], [-7.95, 3.97, 22.73], [-1.99, 1.99, 22.77], [-1.99, 5.96, 24.51], [-0.06, 5.91, 24.72], [-6.01, 3.91, 24.71], [-1.99, 2.0, 24.85], [-7.89, 2.04, 24.73], [-1.94, 4.04, 24.71], [-0.0, 3.98, 26.74], [-1.99, 2.05, 26.73], [-3.98, 3.97, 6.83], [-5.97, 1.98, 6.77], [-5.96, 1.98, 8.64], [-3.91, 2.03, 8.8], [-1.94, 0.06, 8.8], [-5.96, 5.96, 9.01], [-4.04, 5.91, 8.79], [-6.01, 7.88, 8.8], [-3.97, 3.97, 10.78], [-5.96, 1.98, 10.75], [-3.98, 7.94, 10.74], [-5.96, 5.96, 10.86], [-5.96, 1.99, 12.78], [-3.97, 1.99, 12.78], [-1.99, 0.0, 12.78], [-5.96, 5.96, 12.78], [-3.97, 5.96, 12.78], [-5.96, 0.0, 12.78], [-3.97, 3.97, 14.76], [-5.96, 1.99, 14.76], [-3.97, 0.0, 14.76], [-5.96, 5.96, 14.76], [-5.96, 1.99, 16.75], [-3.97, 1.99, 16.75], [-1.99, 0.0, 16.75], [-5.96, 5.96, 16.75], [-3.97, 5.96, 16.75], [-5.96, 0.0, 16.75], [-3.97, 3.97, 18.74], [-5.96, 1.99, 18.74], [-3.97, 0.0, 18.74], [-5.96, 5.96, 18.74], [-5.96, 1.99, 20.72], [-3.97, 1.99, 20.72], [-1.99, 0.0, 20.72], [-5.96, 5.96, 20.72], [-3.97, 5.96, 20.72], [-5.96, 0.0, 20.72], [-3.97, 3.97, 22.77], [-5.96, 1.98, 22.65], [-3.97, 0.0, 22.73], [-5.96, 5.96, 22.77], [-5.96, 1.99, 24.51], [-4.03, 1.94, 24.73], [-2.04, 7.89, 24.74], [-5.96, 5.95, 24.85], [-3.92, 6.01, 24.73], [-5.91, 0.06, 24.74], [-3.98, 0.0, 26.75], [-5.97, 5.91, 26.72], [-4.83, 1.59, 45.07], [-4.03, 3.97, 43.91], [-5.62, 3.17, 41.76], [-3.24, 2.38, 41.76], [-4.83, 1.58, 39.6], [-4.04, 3.96, 38.53], [-4.83, 1.59, 36.28], [-4.04, 3.97, 35.21], [-5.63, 3.18, 33.04], [-3.24, 2.38, 33.04], [-4.83, 1.59, 30.9], [-4.04, 3.97, 29.71], [-1.65, 3.17, 45.07], [-0.85, 5.56, 43.91], [-2.45, 4.76, 41.76], [-0.06, 3.97, 41.76], [-1.65, 3.17, 39.6], [-0.86, 5.55, 38.53], [-1.65, 3.17, 36.28], [-0.86, 5.56, 35.21], [-2.45, 4.76, 33.04], [-0.06, 3.97, 33.04], [-1.66, 3.17, 30.88], [-0.86, 5.56, 29.71], [-3.24, 6.35, 45.07], [-2.44, 0.79, 43.91], [-4.04, 7.94, 41.76], [-1.65, 7.14, 41.76], [-3.24, 6.35, 39.6], [-2.45, 0.79, 38.53], [-3.24, 6.35, 36.28], [-2.45, 0.79, 35.21], [-4.04, 7.94, 33.05], [-1.65, 7.15, 33.04], [-3.25, 6.35, 30.9], [-2.45, 0.78, 29.74], [-0.06, 7.94, 45.07], [-7.21, 2.38, 43.91], [-0.86, 1.58, 41.76], [-6.42, 0.79, 41.76], [-0.06, 7.94, 39.6], [-7.22, 2.38, 38.53], [-0.06, 7.94, 36.28], [-7.22, 2.38, 35.21], [-0.86, 1.59, 33.04], [-6.42, 0.79, 33.04], [-0.06, 7.94, 30.88], [-7.21, 2.38, 29.71], [-6.42, 4.76, 45.07], [-5.62, 7.15, 43.91], [-7.21, 6.35, 41.76], [-4.83, 5.56, 41.76], [-6.42, 4.76, 39.6], [-5.63, 7.14, 38.53], [-6.42, 4.76, 36.28], [-5.63, 7.15, 35.21], [-7.22, 6.35, 33.04], [-4.83, 5.56, 33.04], [-6.41, 4.77, 30.88], [-5.62, 7.16, 29.73]], "largest_force_eV_per_A": 0.013}, "notes_on_the_results": {"known_limit": "Against measurements of liquid metals on crystals with a gap, this method's works of separation did worse than predicting no change. They are those of ideal, clean faces, and can be many times the measured ones, above all on diamond, SiC and nitrides. ", "warnings": ["KMgH₃'s bare levels, and so the dipole, are those of its partly filled plane, and may be far from a real surface's. So may the line-up, where the crystals hardly bond.", "ZrSiSe has few states at its Fermi level, which its faces, strain or doping can therefore move, and it's calculated without spin–orbit coupling."]}, "run_times": ["structure search with the learned potential PET-MAD and D3 (160 atoms): 227 s on 16 vCPUs (AMD EPYC).", "r²SCAN+rVV10 potentials and edges of a bulk crystal in our DFT code (5 atoms): 7 s on 16 vCPUs (AMD EPYC).", "HSE06 band edges of a bulk crystal in our DFT code (5 atoms): 4 s on 16 vCPUs (Intel Xeon).", "r²SCAN+rVV10 relaxation of a slab in our DFT code, 3 runs (60 to 160 atoms): 44 to 257 s each on 16 vCPUs (AMD EPYC).", "r²SCAN+rVV10 single point of a slab in our DFT code (160 atoms): 767 s on 60 vCPUs (Intel Xeon).", "r²SCAN+rVV10 single point of a slab in our DFT code, 2 runs (60 to 100 atoms): 153 to 443 s each on 16 vCPUs (AMD EPYC, Intel Xeon)."]}